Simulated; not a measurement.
{"formula": "YNiGa2Al4", "space_group": "P4/mmm", "property": "Bader charges", "method": {"name": "r²SCAN, with Bader's analysis of the density", "program": "our DFT code", "known_error": "In our tests on over 100 crystals, our DFT code's and VASP's mean charges of an element differed by 0.01 e in the median, and by about 0.3 e at most, in perchlorates, where our DFT code's match a calculation with all the electrons."}, "notes": ["A Bader charge is not an oxidation state: in a salt it's usually smaller, and in an alloy it also counts how the atoms share the space.", "Our own script averages the atoms' charges, and gives any maximum of the density on a bond between two like atoms of a non-metal or metalloid to those atoms.", "Electrons between the atoms, as in an electride, count as an atom's unless the density has a maximum there."], "structure": {"cell": {"a": 4.088, "c": 8.211}, "sites": [["Y", "1a", 0, 0, 0], ["Ni", "1b", 0, 0, 0.5], ["Ga", "2h", 0.5, 0.5, 0.1453], ["Al", "4i", 0, 0.5, 0.3375]], "relaxed_in": "r²SCAN", "starting_structure": "a guess, made by putting other elements into a known structure and scaling its cell"}, "values": {"mean_charges_e": {"Y": 1.64, "Ni": -3.74, "Ga": -2.03, "Al": 1.54}, "mean_basin_volumes_Å3": {"Y": 16.6, "Ni": 29.8, "Ga": 27.2, "Al": 9.1}}, "ground_state": {"method": "r²SCAN", "program": "our DFT code", "energy_above_hull_meV_per_atom": 0, "magnetic_order": "none"}, "run_times": {"this_property": ["Our DFT code, r²SCAN single point with Bader charges (8 atoms, 648 k-points): 20 s on 4 vCPUs (AMD EPYC)."]}}